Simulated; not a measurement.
{"formula": "Sr5Pa5O18", "space_group": "P-1", "property": "magnetic ground state among collinear orders", "method": {"name": "r²SCAN", "program": "dft", "known_error": "On oxides and halides that come out as metals without a U in our tests, it told rightly whether a magnet has a net moment or is an antiferromagnet in 25 of 44, and gave moments to 32 of 38 that have no magnetic order. Its competing phases and elements may have used any of our builds. Put on one zero, their energies agreed within 0.13 meV per atom in nine of ten, but about one magnetic run in fifty ended in another state."}, "notes": ["The moments are spins alone, and a site's is that within a sphere whose radius is about 0.4 of its atom's shortest bond.", "A label such as Pa1 counts that element's sites, in the structure's order.", "The values with spin–orbit coupling rest on a further run, with no atom moved and the spins started along c. All the others leave it out.", "Few compounds of Pa have been made, so a missing competing phase is likelier than usual.", "Without a U, r²SCAN can turn an insulating oxide or halide with moments into a metal.", "r²SCAN can give a metal moments that are too large, or that the real one lacks, and can choose the wrong order."], "caution": "Some of these results are doubtful; see the notes after them.", "structure": {"cell": {"a": 6.976, "b": 7.829, "c": 8.794, "alpha": 101.06, "beta": 97.88, "gamma": 107.23}, "sites": [["Sr", "1a", 0, 0, 0], ["Sr", "2i", 0.2024, 0.3982, 0.4183], ["Sr", "2i", 0.4072, 0.806, 0.8046], ["Pa", "1c", 0, 0.5, 0], ["Pa", "2i", 0.2104, 0.9243, 0.4157], ["Pa", "2i", 0.3706, 0.3008, 0.8061], ["O", "2i", 0.0021, 0.2643, 0.8225], ["O", "2i", 0.0222, 0.6733, 0.8504], ["O", "2i", 0.1395, 0.1513, 0.577], ["O", "2i", 0.1758, 0.7146, 0.5304], ["O", "2i", 0.2469, 0.1089, 0.2778], ["O", "2i", 0.3347, 0.1001, 0.9295], ["O", "2i", 0.3349, 0.5567, 0.008], ["O", "2i", 0.4544, 0.4983, 0.6847], ["O", "2i", 0.5025, 0.8939, 0.3505]], "relaxed_in": "r²SCAN", "starting_structure": "a guess, made by putting other elements into another crystal's structure, and relaxing or resizing it with learned potentials"}, "values": {"magnetic_order": "ferromagnetic", "kind_of_order_is_decided_in_this_method": false, "net_moment_μB_per_formula_unit": 0.99, "magnetisation_T": 0.026, "site_moments_μB": {"Pa1": 0.07, "O1": 0.04, "O2": 0.18, "O4": 0.05, "O5": 0.05}, "spin_polarisation_at_fermi_level_percent": -71, "whole_band_gap_of_the_insulating_spin_eV": 3.61, "with_spin_orbit": {"sizes_of_spin_moments_μB": {"O": {"from": 0.0, "to": 0.12}}, "net_spin_moment_μB_per_formula_unit": 0.44}, "without_it_on_the_same_k_points": {"sizes_of_spin_moments_μB": {"O": {"from": 0.02, "to": 0.18}}, "net_spin_moment_μB_per_formula_unit": 0.99}, "list_of_orders": [{"order": "parallel spins", "energy_meV_per_magnetic_atom": 0}, {"order": "spins opposed in none of the O2–O2 pairs at 5.40 Å, all at 6.16 Å and none at 6.88 Å", "energy_meV_per_magnetic_atom": 0.1}, {"order": "spins opposed in all of the O2–O2 pairs at 5.40 Å, none at 6.16 Å and all at 6.88 Å", "energy_meV_per_magnetic_atom": 0.6}, {"order": "spins opposed in all of the O2–O2 pairs at 5.40 Å, none at 6.16 Å and none at 6.88 Å", "energy_meV_per_magnetic_atom": 0.8}]}, "ground_state": {"method": "r²SCAN", "program": "dft", "energy_above_hull_meV_per_atom": 9}, "notes_on_the_results": {"notes": ["By their coarse meshes of k-points, the list's energies can be several meV off.", "The polarisation is averaged over about 0.1 eV, and is negative since it favours the minority spin.", "The magnetic order is undecided, since the lowest states are too close to rank with confidence. One of them has opposed spins and no net moment, and the values are for another.", "This is the lowest state found from 17 collinear starts. The list's distances and energies, per magnetic atom, are from rougher runs with fewer k-points, on the structure relaxed from parallel spins. With the full k-points, and relaxed only where that promised a gain, the best other state lies 1.5 meV per magnetic atom higher. The list leaves out further states, from +0.8 up. The atoms that count as magnetic here are 1/9 of the O.", "The ground state's Fermi level lies about 0.2 eV below a gap of about 3.4 eV, with 1 hole between them for every 28 atoms. A functional without exact exchange, or a high symmetry, can spread out a carrier that the real crystal traps. It is a half-metal, with its gap in the majority spin. The polarisation's average reaches an edge of that gap, so the polarisation isn't a half-metal's 100% in the other spin, and the crystal may only be near one."]}}